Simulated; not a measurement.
{"series": "Wet etching by F⁻, with 3 further water molecules: Ge–SiH₃, with H or OH on the centre", "what_changes": "the number of OH groups on the centre", "about": "These values are gathered from the members' own records, and the series may have further members that aren't given here. A pair of members is compared in the methods that have both. The methods disagree on it if two put it in opposite orders, each by more than any stated margin, and it's otherwise too close to tell if one is within that margin. Signs are counted likewise. A percentage is null where the mean size is within the margin. Agreement between methods doesn't show that they're right.", "quantities": [{"quantity": "the free-energy barrier at 25 °C, in kJ/mol, as the largest rise from the separate reactants, their complex or an intermediate", "methods_and_checks": ["Each cluster is a free molecule, whose name gives the bond that breaks after a dash, or as atoms 1 and 2 of its SMILES, and one step's rate isn't a film's etch rate. The functionals' values are def2-TZVPD single points by PySCF 2.15.1, in SMD water unless another continuum is named, on B3LYP-D4's structures, which a learned potential proposed, and with B3LYP-D4's vibrations. Any CCSD(T) is Psi4 1.11's DLPNO, with MP2's correction to the basis limit and ωB97M-V's solvation. The separate reactants are the cluster alone, and the etchant with its waters, each at 1 mol/L but for water, which is pure. Every method's barrier is along the path whose top is the lowest found by ωB97M-V, though it may start from a minimum beside that path, and every method's highest free energy is on that same path, which needn't be the lowest by the other methods. These calculations missed their check against measurements. ωB97M-V's barriers are 13 kJ/mol (17%) off on average for molecules in water, and order 49 of 53 clearly different pairs rightly, but its differences are about as far off as the measured ones are large. Against films' etch rates it's 27 kJ/mol (30%) off for Si, Ge and their compounds, and 44 (54%) too low for metals' oxides. It orders only 24 of 35 clear pairs of films rightly, and wrongly makes nitride faster than silica in dilute HF, and Ge slower than Si in H₂O₂."], "members": [{"member": "GeH₃–SiH₃", "note": "Direct.", "ωB97M-V": 162.4, "PBE0-D3(BJ)": 163.5, "r²SCAN-D4": 164.2, "LC-ωPBE-D3(BJ)": 180.2, "CCSD(T)": 181.6, "ωB97M-V in C-PCM": 159.3}, {"member": "GeH₂(OH)–SiH₃", "note": "Associative.", "ωB97M-V": 136.4, "PBE0-D3(BJ)": 136.5, "r²SCAN-D4": 133.5, "LC-ωPBE-D3(BJ)": 155.1, "CCSD(T)": 157.5, "ωB97M-V in C-PCM": 126.5}, {"member": "GeH(OH)₂–SiH₃", "note": "Associative.", "ωB97M-V": 131.1, "PBE0-D3(BJ)": 128.9, "r²SCAN-D4": 123.9, "LC-ωPBE-D3(BJ)": 149.5, "CCSD(T)": 143.1, "ωB97M-V in C-PCM": 121.0}, {"member": "Ge(OH)₃–SiH₃", "note": "Associative.", "ωB97M-V": 140.9, "PBE0-D3(BJ)": 138.1, "r²SCAN-D4": 134.5, "LC-ωPBE-D3(BJ)": 160.1, "CCSD(T)": 152.6, "ωB97M-V in C-PCM": 125.6}], "agreement": {"margin": 4.0, "all methods": {"on_each_member's_sign": {"agree": 4, "disagree": 0}, "on_each_pair's_order": {"agree": 5, "disagree": 1}}, "PBE0-D3(BJ) against ωB97M-V": {"on_each_member's_sign": {"agree": 4, "disagree": 0}, "on_each_pair's_order": {"agree": 5, "disagree": 0, "too_close_to_tell": 1}, "mean_difference": -0.95, "mean_absolute_difference_as_percent_of_the_mean_size": 1.1, "mean_absolute_difference_in_changes_between_members_as_percent_of_their_mean_size": 14.2}, "r²SCAN-D4 against ωB97M-V": {"on_each_member's_sign": {"agree": 4, "disagree": 0}, "on_each_pair's_order": {"agree": 5, "disagree": 0, "too_close_to_tell": 1}, "mean_difference": -3.68, "mean_absolute_difference_as_percent_of_the_mean_size": 3.2, "mean_absolute_difference_in_changes_between_members_as_percent_of_their_mean_size": 31.0}, "LC-ωPBE-D3(BJ) against ωB97M-V": {"on_each_member's_sign": {"agree": 4, "disagree": 0}, "on_each_pair's_order": {"agree": 6, "disagree": 0}, "mean_difference": 18.5, "mean_absolute_difference_as_percent_of_the_mean_size": 13.0, "mean_absolute_difference_in_changes_between_members_as_percent_of_their_mean_size": 4.6}, "CCSD(T) against ωB97M-V": {"on_each_member's_sign": {"agree": 4, "disagree": 0}, "on_each_pair's_order": {"agree": 5, "disagree": 1}, "mean_difference": 16.0, "mean_absolute_difference_as_percent_of_the_mean_size": 11.2, "mean_absolute_difference_in_changes_between_members_as_percent_of_their_mean_size": 36.0}, "ωB97M-V in C-PCM against ωB97M-V": {"on_each_member's_sign": {"agree": 4, "disagree": 0}, "on_each_pair's_order": {"agree": 5, "disagree": 0, "too_close_to_tell": 1}, "mean_difference": -9.6, "mean_absolute_difference_as_percent_of_the_mean_size": 6.7, "mean_absolute_difference_in_changes_between_members_as_percent_of_their_mean_size": 37.4}}}, {"quantity": "the path's highest free energy above the separate reactants at 25 °C, in kJ/mol", "methods_and_checks": ["Each cluster is a free molecule, whose name gives the bond that breaks after a dash, or as atoms 1 and 2 of its SMILES, and one step's rate isn't a film's etch rate. The functionals' values are def2-TZVPD single points by PySCF 2.15.1, in SMD water unless another continuum is named, on B3LYP-D4's structures, which a learned potential proposed, and with B3LYP-D4's vibrations. Any CCSD(T) is Psi4 1.11's DLPNO, with MP2's correction to the basis limit and ωB97M-V's solvation. The separate reactants are the cluster alone, and the etchant with its waters, each at 1 mol/L but for water, which is pure. Every method's barrier is along the path whose top is the lowest found by ωB97M-V, though it may start from a minimum beside that path, and every method's highest free energy is on that same path, which needn't be the lowest by the other methods. These calculations missed their check against measurements. ωB97M-V's barriers are 13 kJ/mol (17%) off on average for molecules in water, and order 49 of 53 clearly different pairs rightly, but its differences are about as far off as the measured ones are large. Against films' etch rates it's 27 kJ/mol (30%) off for Si, Ge and their compounds, and 44 (54%) too low for metals' oxides. It orders only 24 of 35 clear pairs of films rightly, and wrongly makes nitride faster than silica in dilute HF, and Ge slower than Si in H₂O₂."], "members": [{"member": "GeH₃–SiH₃", "ωB97M-V": 162.4, "PBE0-D3(BJ)": 163.5, "r²SCAN-D4": 164.2, "LC-ωPBE-D3(BJ)": 180.2, "CCSD(T)": 181.6, "ωB97M-V in C-PCM": 159.3}, {"member": "GeH₂(OH)–SiH₃", "ωB97M-V": 136.4, "PBE0-D3(BJ)": 136.5, "r²SCAN-D4": 133.5, "LC-ωPBE-D3(BJ)": 155.1, "CCSD(T)": 157.5, "ωB97M-V in C-PCM": 126.5}, {"member": "GeH(OH)₂–SiH₃", "ωB97M-V": 131.1, "PBE0-D3(BJ)": 128.9, "r²SCAN-D4": 123.9, "LC-ωPBE-D3(BJ)": 149.5, "CCSD(T)": 143.1, "ωB97M-V in C-PCM": 121.0}, {"member": "Ge(OH)₃–SiH₃", "ωB97M-V": 140.9, "PBE0-D3(BJ)": 138.1, "r²SCAN-D4": 134.5, "LC-ωPBE-D3(BJ)": 160.1, "CCSD(T)": 152.6, "ωB97M-V in C-PCM": 125.6}], "agreement": {"margin": 4.0, "all methods": {"on_each_member's_sign": {"agree": 4, "disagree": 0}, "on_each_pair's_order": {"agree": 5, "disagree": 1}}, "PBE0-D3(BJ) against ωB97M-V": {"on_each_member's_sign": {"agree": 4, "disagree": 0}, "on_each_pair's_order": {"agree": 5, "disagree": 0, "too_close_to_tell": 1}, "mean_difference": -0.95, "mean_absolute_difference_as_percent_of_the_mean_size": 1.1, "mean_absolute_difference_in_changes_between_members_as_percent_of_their_mean_size": 14.2}, "r²SCAN-D4 against ωB97M-V": {"on_each_member's_sign": {"agree": 4, "disagree": 0}, "on_each_pair's_order": {"agree": 5, "disagree": 0, "too_close_to_tell": 1}, "mean_difference": -3.68, "mean_absolute_difference_as_percent_of_the_mean_size": 3.2, "mean_absolute_difference_in_changes_between_members_as_percent_of_their_mean_size": 31.0}, "LC-ωPBE-D3(BJ) against ωB97M-V": {"on_each_member's_sign": {"agree": 4, "disagree": 0}, "on_each_pair's_order": {"agree": 6, "disagree": 0}, "mean_difference": 18.5, "mean_absolute_difference_as_percent_of_the_mean_size": 13.0, "mean_absolute_difference_in_changes_between_members_as_percent_of_their_mean_size": 4.6}, "CCSD(T) against ωB97M-V": {"on_each_member's_sign": {"agree": 4, "disagree": 0}, "on_each_pair's_order": {"agree": 5, "disagree": 1}, "mean_difference": 16.0, "mean_absolute_difference_as_percent_of_the_mean_size": 11.2, "mean_absolute_difference_in_changes_between_members_as_percent_of_their_mean_size": 36.0}, "ωB97M-V in C-PCM against ωB97M-V": {"on_each_member's_sign": {"agree": 4, "disagree": 0}, "on_each_pair's_order": {"agree": 5, "disagree": 0, "too_close_to_tell": 1}, "mean_difference": -9.6, "mean_absolute_difference_as_percent_of_the_mean_size": 6.7, "mean_absolute_difference_in_changes_between_members_as_percent_of_their_mean_size": 37.4}}}]}